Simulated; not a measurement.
{"formula": "IrNb3(PO4)6", "space_group": "R3", "property": "orbital make-up of the electronic states", "method": {"name": "r²SCAN, with Löwdin's projections of the states", "program": "our DFT code", "known_error": "In our tests on 61 crystals, our DFT code and VASP agreed within 0.05 eV on a centre and 1 point on a share nine times in ten, but another choice of orbitals often changes a share by 10 to 60% of itself, and typically moves a centre by 0.1 eV, or by 0.3 for an early metal's d and 0.7 for a metal's p."}, "notes": ["Our DFT code projects the states on free atoms' orbitals, made orthogonal by Löwdin's method, and our own script averages over energy, so counts and shares are approximate.", "A shell's centre is the mean energy of the middle 80% of its filled states, over all its element's atoms, and its marks are the means around their 10% and 90% points. Its count includes its share of the bonds, so a formally empty shell has one too.", "What a shell has below the lowest energy that is counted, as in the 2s bands of N, O and F, is left out, so its count can be short.", "Energies are from the valence-band top, and states are counted down to −12 eV. A shell may have gaps between its marks, so its centre is a mean and needn't be a level. Weight in a distant band can pull a mark far out, and the centre too.", "The shares of the highest filled and the lowest empty state are means over any states that are degenerate with them. Those within 0.3 eV can differ, since a flatter band nearby can outweigh that state.", "The rest of the states lies in shells that aren't named, such as most elements' outer s, or in no orbital, as between the atoms. Most metals' empty p shells aren't projected on, so their neighbours' counts and shares take in part of that weight.", "These states are calculated without spin–orbit coupling, which would split Ir 5d.", "The remaining notes are on the crystal's structure and ground state.", "In our tests on compounds of Rh, Ir, Pd, Pt or Au with oxygen or a halogen, the gap in r²SCAN was typically 30 to 50% narrower than HSE06's, which may itself be too wide.", "With spin–orbit coupling a gap in r²SCAN is usually too narrow, so it needn't be nearer the real one than the gap without."], "structure": {"cell": {"a": 8.592, "c": 22.291}, "sites": [["Ir", "3a", 0, 0, 0.002], ["Nb", "3a", 0, 0, 0.2171], ["Nb", "3a", 0, 0, 0.4991], ["Nb", "3a", 0, 0, 0.7138], ["P", "9b", 0.0053, 0.2808, 0.105], ["P", "9b", 0.0067, 0.7179, 0.6079], ["O", "9b", 0.0067, 0.8188, 0.5508], ["O", "9b", 0.0041, 0.8153, 0.2664], ["O", "9b", 0.0565, 0.2152, 0.7605], ["O", "9b", 0.0719, 0.2209, 0.0525], ["O", "9b", 0.1471, 0.4786, 0.1167], ["O", "9b", 0.1587, 0.4743, 0.8297], ["O", "9b", 0.1764, 0.7146, 0.3278], ["O", "9b", 0.188, 0.7354, 0.614]], "relaxed_in": "r²SCAN", "starting_structure": "a guess, made by putting other elements into another crystal's structure, and relaxing or resizing it with learned potentials"}, "values": {"filled_shells": {"Ir 5d": {"electrons_per_atom": 7.0, "centre_eV": -1.84, "lower_mark_eV": -7.5, "upper_mark_eV": 0.0}, "Nb 4d": {"electrons_per_atom": 2.5, "centre_eV": -6.76, "lower_mark_eV": -10.5, "upper_mark_eV": -3.9}, "P 3p": {"electrons_per_atom": 1.0, "centre_eV": -7.37, "lower_mark_eV": -9.1, "upper_mark_eV": -4.2}, "O 2p": {"electrons_per_atom": 5.0, "centre_eV": -5.16, "lower_mark_eV": -8.9, "upper_mark_eV": -2.7}}, "shares_within_0.3_eV_of_the_valence_band_top_percent": {"Ir 5d": 71, "O 2p": 22, "P 3p": 2, "Nb 4d": 2, "the rest": 3}, "shares_within_0.3_eV_of_the_conduction_band_bottom_percent": {"Nb 4d": 69, "O 2p": 19, "P 3p": 5, "Ir 5d": 1, "the rest": 7}, "shares_of_the_highest_filled_state_percent": {"Ir 5d": 71, "O 2p": 23, "P 3p": 2, "Nb 4d": 1, "the rest": 2}, "shares_of_the_lowest_empty_state_percent": {"Nb 4d": 70, "O 2p": 16, "P 3p": 7, "the rest": 7}}, "ground_state": {"method": "r²SCAN", "program": "our DFT code", "energy_above_hull_meV_per_atom": 0, "magnetic_order": "none"}, "run_times": {"this_property": ["Our DFT code, r²SCAN single point with density of states (34 atoms, 4×4×4 k-mesh, 8×8×8 k-mesh for the density of states): 1.9 min on 16 vCPUs (AMD EPYC)."]}}